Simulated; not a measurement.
{"material": "Al3Sc", "structure_type": "L12", "space_group": "Pm-3m (221)", "method": "Plane-wave PAW DFT in our DFT code, on a perfect, fully ordered crystal. r²SCAN, PBEsol and RPBE each relaxed it at 0 K within its space group, and searched its primitive cell for a lower electronic or magnetic state. Each keeps its own lattice. The main method is r²SCAN, whose lattice and moments any further method takes, with no such search. Spin–orbit coupling is left out unless it's named. The values are thermal means at 295 K over the interpolated bands' Fermi surface, of both spins. ρλ is the resistivity times the mean free path if every state has the same path, and at equal specularity and reflection a lower one usually means that walls and grain boundaries cost less. Its mean is that of the mean conductivity. The ballistic conductance is per area of the named plane. Sheets are counted in the double-zone scheme where the space group sticks bands together. VASP's values are at 0 K, by linear tetrahedra on its own bands. These values have no lab check of their own.", "conventional_cell_by_method": {"r²SCAN": {"a_A": 4.0866}, "PBEsol": {"a_A": 4.0712}, "RPBE": {"a_A": 4.1379}}, "primitive_cell_in_r²SCAN": {"vectors_A": [[4.0866, 0.0, 0.0], [0.0, 4.0866, 0.0], [0.0, 0.0, 4.0866]], "fractional_sites": [["Sc", 0.0, 0.0, 0.0], ["Al", 0.0, 0.5, 0.5], ["Al", 0.5, 0.0, 0.5], ["Al", 0.5, 0.5, 0.0]]}, "by_method": {"r²SCAN": {"rho_lambda_1e-16_ohm_m2": 13.2, "ballistic_conductance_1e15_S_m2": {"(001)": 0.581, "(110)": 0.572, "(111)": 0.546, "mean over all planes": 0.569}, "area_of_both_spins_per_A2": 23.2, "mean_speed_1e5_m_s": 9.47, "states_per_eV_and_atom": 0.291}, "PBEsol": {"rho_lambda_1e-16_ohm_m2": 13.1, "ballistic_conductance_1e15_S_m2": {"(001)": 0.585, "(110)": 0.577, "(111)": 0.55, "mean over all planes": 0.574}, "area_of_both_spins_per_A2": 23.4, "mean_speed_1e5_m_s": 8.87, "states_per_eV_and_atom": 0.31}, "RPBE": {"rho_lambda_1e-16_ohm_m2": 13.4, "ballistic_conductance_1e15_S_m2": {"(001)": 0.573, "(110)": 0.564, "(111)": 0.539, "mean over all planes": 0.562}, "area_of_both_spins_per_A2": 22.9, "mean_speed_1e5_m_s": 8.72, "states_per_eV_and_atom": 0.328}, "r²SCAN with spin–orbit coupling": {"rho_lambda_1e-16_ohm_m2": 13.2, "ballistic_conductance_1e15_S_m2": {"(001)": 0.581, "(110)": 0.572, "(111)": 0.546, "mean over all planes": 0.569}, "area_of_both_spins_per_A2": 23.2, "mean_speed_1e5_m_s": 9.47, "states_per_eV_and_atom": 0.291}, "LAK": {"rho_lambda_1e-16_ohm_m2": 13.2, "ballistic_conductance_1e15_S_m2": {"(001)": 0.58, "(110)": 0.57, "(111)": 0.545, "mean over all planes": 0.568}, "area_of_both_spins_per_A2": 23.2, "mean_speed_1e5_m_s": 9.75, "states_per_eV_and_atom": 0.283}, "TASK": {"rho_lambda_1e-16_ohm_m2": 13.5, "ballistic_conductance_1e15_S_m2": {"(001)": 0.568, "(110)": 0.558, "(111)": 0.532, "mean over all planes": 0.556}, "area_of_both_spins_per_A2": 22.7, "mean_speed_1e5_m_s": 10.2, "states_per_eV_and_atom": 0.265}, "HSE06": {"rho_lambda_1e-16_ohm_m2": 13.3, "ballistic_conductance_1e15_S_m2": {"(001)": 0.577, "(110)": 0.566, "(111)": 0.54, "mean over all planes": 0.564}, "area_of_both_spins_per_A2": 23.0, "mean_speed_1e5_m_s": 10.6, "states_per_eV_and_atom": 0.256}, "r²SCAN in VASP": {"rho_lambda_1e-16_ohm_m2": 13.1, "ballistic_conductance_1e15_S_m2": {"(001)": 0.585, "(110)": 0.567, "(111)": 0.536, "mean over all planes": 0.571}, "area_of_both_spins_per_A2": 23.3, "mean_speed_1e5_m_s": 9.4, "states_per_eV_and_atom": 0.295}}, "mean_rho_lambda": {"range_across_methods_as_percent_of_their_mean": 3.2, "over_copper's_in_the_same_functional": {"r²SCAN": 2.0, "PBEsol": 2.0, "RPBE": 1.93, "r²SCAN with spin–orbit coupling": 2.0, "LAK": 2.0, "TASK": 2.05, "HSE06": 2.02, "r²SCAN in VASP": 2.0}}, "sheets_in_r²SCAN_at_0_K_with_at_least_1_percent_of_the_area": [{"copies": 1, "form": "open", "percent_of_the_area": 65.0, "mean_speed_1e5_m_s": 7.29}, {"copies": 1, "form": "closed, around electrons", "percent_of_the_area": 35.0, "mean_speed_1e5_m_s": 13.5}], "percent_of_the_projected_states_within_0.1_eV_of_the_Fermi_level_in_r²SCAN": {"Sc s": 1, "Sc p": 1, "Sc d": 44, "Al s": 7, "Al p": 44, "Al d": 3}, "run_times": ["r²SCAN relaxation of the crystal, with a search for lower electronic states, in our DFT code (4 atoms): 15 s on 16 vCPUs (AMD EPYC).", "PBEsol relaxation of the crystal, with a search for lower electronic states, in our DFT code (4 atoms): 10 s on 32 vCPUs (AMD EPYC).", "RPBE relaxation of the crystal, with a search for lower electronic states, in our DFT code (4 atoms): 12 s on 32 vCPUs (AMD EPYC).", "r²SCAN Fermi surface, in our DFT code (4 atoms): 7 s on 16 vCPUs (AMD EPYC).", "PBEsol Fermi surface, in our DFT code (4 atoms): 6 s on 16 vCPUs (AMD EPYC).", "RPBE Fermi surface, in our DFT code (4 atoms): 8 s on 16 vCPUs (AMD EPYC).", "r²SCAN with spin–orbit coupling Fermi surface, in our DFT code (4 atoms): 9 s on 16 vCPUs (AMD EPYC).", "LAK Fermi surface, in our DFT code (4 atoms): 7 s on 16 vCPUs (AMD EPYC).", "TASK Fermi surface, in our DFT code (4 atoms): 5 s on 16 vCPUs (AMD EPYC).", "HSE06 Fermi surface, in our DFT code (4 atoms): 7 s on 16 vCPUs (AMD EPYC)."]}